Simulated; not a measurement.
{"formula": "Ti5Ru6Sn", "space_group": "Immm", "property": "Bader charges", "method": {"name": "r²SCAN, with Bader's analysis of the density", "program": "our DFT code", "known_error": "In our tests on over 100 crystals, our DFT code's and VASP's mean charges of an element differed by 0.01 e in the median, and by about 0.3 e at most, in perchlorates, where our DFT code's match a calculation with all the electrons."}, "notes": ["Sites are numbered by element in the order of the structure's list, and are given only where an element's atoms differ by 0.05 e or more.", "A Bader charge is not an oxidation state: in a salt it's usually smaller, and in an alloy it also counts how the atoms share the space.", "Our own script averages the atoms' charges, and gives any maximum of the density on a bond between two like atoms of a non-metal or metalloid to those atoms.", "Electrons between the atoms, as in an electride, count as an atom's unless the density has a maximum there.", "The values leave out spin–orbit coupling."], "values": {"mean_charges_e": {"Ti": 1.48, "Ru": -1.29, "Sn": 0.33}, "charges_of_unlike_sites_e": {"Ru1": -1.25, "Ru2": -1.3}, "mean_basin_volumes_Å3": {"Ti": 9.1, "Ru": 19.3, "Sn": 15.8}}, "structure": {"cell": {"a": 4.365, "b": 6.187, "c": 13.102}, "sites": [["Ti", "2a", 0, 0, 0], ["Ti", "4i", 0, 0, 0.3351], ["Ti", "4j", 0.5, 0, 0.1679], ["Ru", "4h", 0, 0.2606, 0.5], ["Ru", "8l", 0, 0.2448, 0.1702], ["Sn", "2d", 0.5, 0, 0.5]], "relaxed_in": "r²SCAN", "starting_structure": "a guess, made by putting other elements into another crystal's structure, and relaxing or resizing it with learned potentials"}, "ground_state": {"method": "r²SCAN", "program": "our DFT code", "energy_above_hull_meV_per_atom": 8, "magnetic_order": "none"}, "run_times": {"this_property": ["Our DFT code, r²SCAN single point with Bader charges (12 atoms, 480 k-points): 43 s on 4 vCPUs (AMD EPYC)."]}}